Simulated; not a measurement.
{"property": "energy of slip along a plane", "host": "SiC", "host_structure": "6H", "slip": "slip by 1/3[1 -1 0 0] on (0 0 0 1), in the glide set", "condition": "2×10²⁰ free holes per cm³", "series": ["The slip by 1/3[1 -1 0 0] on (0 0 0 1), in the glide set in 6H-SiC, by free carriers"], "definition": "It's the generalised stacking-fault energy: the excess over the perfect crystal, for each unit of area, as the crystal above a plane slips on that below. Its highest value is the unstable fault energy, and isn't a dislocation's Peierls barrier. On the straight path the atoms and the cell relax only along the normal. No atom relaxes along the vector, and the plane keeps its smallest cell, so a lower route may exist. Where the plane has unlike gaps between its layers of atoms, the curve is for one of them, which the structure shows. The carriers have a uniform background of opposite charge in place of dopants, in the neutral crystal's lattice. The smearing weakens their binding, and a deep level can draw only on the carriers of this short cell.", "method": "r²SCAN, with plane waves and PAW, in a leaning periodic cell of 24 atoms with no vacuum, and one slip plane in its 30 Å. The learned potential PET-MAD mapped 77 shifts, up to 0.6 Å to either side of the straight path, in the unstrained neutral crystal. It found no route over 4% lower, and r²SCAN's top fell by under 2% when it was shaken and freed sideways. The plane waves faded out smoothly about a cutoff of 390 eV, with Gaussian smearing of 0.1 eV, and energies are taken to zero width. It was relaxed on 12×12×1 k-points, and its energy is on 26×26×2. The DFT code's search for lower electronic states ran on each final structure, and included magnetic ones. HSE06, PBEsol and LDA repeated the highest points and the end as single points on r²SCAN's structures, at 390, 390 and 390 eV. The structures were scaled by 1.000 for PBEsol and 0.994 for LDA, which brings the pure host to that functional's own volume. HSE06 took the coarser mesh, and its energies add r²SCAN's change from that to the finer one. There is no spin–orbit coupling, and no vibration or temperature. Neighbours are listed out to 2.30 Å, or to 1.22 times the nearest one's distance if that is more.", "known_errors": "The energy of slip hasn't been checked against measurements. Cells half as long again moved six curves' tops by 0.3% on average. A search on a wider grid, with about four times the points, found no lower unbroken path for any of 20 curves drawn at random. The effect of strain or of carriers hasn't been checked against measurements.", "geometry_r2SCAN": {"vector_in_the_printed_cells_ang": [0.0, 1.777, 0.0], "its_length_ang": 1.777, "gap_between_the_atomic_planes_ang": 0.626}, "straight_path": {"highest_energy_mJ_per_m2": {"r2SCAN": 2915, "HSE06": 2963, "PBEsol": 2807, "LDA": 2899}, "agreement": "The methods agree on the sign. They span 156, or 5% of their mean size.", "its_share_of_the_vector": 0.5, "steepest_slope_r2SCAN_GPa": 51.54, "curve_r2SCAN": {"share_of_the_vector": [0.1, 0.2, 0.3, 0.4, 0.5, 0.6, 0.7, 0.8, 0.9, 1.0], "energy_mJ_per_m2": [423, 1281, 2134, 2716, 2915, 2703, 2116, 1270, 424, 2.0], "restoring_stress_GPa": [41.22, 51.53, 42.03, 22.57, -0.43, -23.11, -41.92, -50.88, -40.99, 0.0], "expansion_along_the_normal_ang": [0.02, 0.05, 0.08, 0.11, 0.12, 0.1, 0.08, 0.05, 0.02, 0.0], "shortest_distance_across_the_plane_ang": ["C–Si 1.82", "C–Si 1.78", "C–Si 1.76", "C–Si 1.74", "C–Si 1.74", "C–Si 1.75", "C–Si 1.76", "C–Si 1.78", "C–Si 1.82", "C–Si 1.89"]}, "at_the_highest_point_r2SCAN": {"on_the_coarser_mesh_mJ_per_m2": 2920, "nearest_inequivalent_atoms": [{"element": "C", "height_ang": -2.89, "neighbours_ang": "3 Si at 1.884, 1 Si at 1.889", "bader_charge_e": -2.88}, {"element": "Si", "height_ang": -2.27, "neighbours_ang": "1 C at 1.863, 3 C at 1.884", "bader_charge_e": 2.91}, {"element": "C", "height_ang": -0.41, "neighbours_ang": "2 Si at 1.742, 1 Si at 1.863", "bader_charge_e": -2.78}, {"element": "Si", "height_ang": 0.41, "neighbours_ang": "2 C at 1.742, 1 C at 1.861", "bader_charge_e": 2.81}, {"element": "C", "height_ang": 2.27, "neighbours_ang": "1 Si at 1.861, 3 Si at 1.885", "bader_charge_e": -2.91}, {"element": "Si", "height_ang": 2.9, "neighbours_ang": "1 C at 1.877, 3 C at 1.885", "bader_charge_e": 2.9}], "cell_ang": [[3.079, 0.0, 0.0], [1.539, 2.666, 0.0], [0.0, 0.889, 30.331]], "atoms_ang": ["Si 3.079 1.777 0.328", "C 3.079 1.777 2.212", "Si 1.539 0.889 2.841", "C 1.539 0.889 4.726", "Si 1.539 2.666 5.360", "C 1.539 2.666 7.252", "Si 1.539 0.889 7.877", "C 1.539 0.889 9.765", "Si 3.079 1.777 10.391", "C 3.079 1.777 12.280", "Si 1.539 2.666 12.904", "C 1.539 2.666 14.767", "Si 3.079 2.666 15.583", "C 3.079 2.666 17.445", "Si 1.539 1.777 18.073", "C 1.539 1.777 19.950", "Si 3.079 0.889 20.591", "C 3.079 0.889 22.476", "Si 1.539 1.777 23.109", "C 1.539 1.777 24.989", "Si 3.079 2.666 25.623", "C 3.079 2.666 27.504", "Si 3.079 0.889 28.141", "C 3.079 0.889 30.030"]}}, "energy_at_the_straight_path's_end_mJ_per_m2": {"r2SCAN": 2.0, "HSE06": 1.8, "PBEsol": 2.8, "LDA": 2.8}, "perfect_crystal_r2SCAN": {"space_group": "P6_3mc (186)", "unstrained_cell_to_which_the_indices_refer": {"a_ang": 3.079, "b_ang": 3.079, "c_ang": 15.107, "alpha": 90.0, "beta": 90.0, "gamma": 120.0}, "bulk_modulus_at_fixed_shape_and_sites_GPa": 227, "unstrained_gap_eV": 2.4, "atoms": [{"element": "Si", "neighbours_ang": "4 C at 1.885", "bader_charge_e": 2.9}, {"element": "C", "neighbours_ang": "4 Si at 1.886", "bader_charge_e": -2.89}, {"element": "C", "neighbours_ang": "4 Si at 1.886", "bader_charge_e": -2.89}, {"element": "Si", "neighbours_ang": "3 C at 1.886, 1 C at 1.893", "bader_charge_e": 2.89}]}, "run_times": ["r²SCAN relaxation of the perfect crystal, in the DFT code (12 atoms): 18 s on 8 vCPUs (AMD EPYC).", "a search of paths of slip on the learned potential PET-MAD (24 atoms): 42 s on 16 vCPUs (AMD EPYC).", "r²SCAN single points of the perfect crystal, in the DFT code (24 atoms): 85 s on 8 vCPUs (Intel Xeon).", "r²SCAN relaxations and single points along a slip, in the DFT code, 2 runs (24 atoms): 163 to 897 s each on 16 vCPUs (AMD EPYC).", "HSE06 single points on r²SCAN's structures, in the DFT code (24 atoms): 221 s on 16 vCPUs (Intel Xeon).", "PBEsol search for the perfect crystal's volume, in the DFT code (12 atoms): 4 s on 8 vCPUs (AMD EPYC).", "PBEsol single points on r²SCAN's structures, in the DFT code (24 atoms): 236 s on 16 vCPUs (Intel Xeon).", "LDA search for the perfect crystal's volume, in the DFT code (12 atoms): 7 s on 8 vCPUs (AMD EPYC).", "LDA single points on r²SCAN's structures, in the DFT code (24 atoms): 161 s on 16 vCPUs (Intel Xeon)."]}